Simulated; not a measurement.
{"material": "Cmcm ScSi(010) on Pmn2₁ Cu₃AsS₄(010)", "family": "metals on semiconductors and insulators", "design": {"substrate": "Cu3AsS4", "film": "ScSi", "fit": 1}, "method": "One abrupt interface between two stoichiometric slabs in vacuum, at 0 K, with the film strained to the substrate. Indices are on the axes of each space group's standard setting. Each crystal was relaxed beforehand in r²SCAN+rVV10 in VASP. The learned potential PET-MAD ranked its faces and endings, and with D3 chose the arrangement, and but for magnetic metals and some other magnets set the film's thinning and inner displacements and each slab's far face, which DFT holds as they are. r²SCAN+rVV10 in our DFT code (PAW, 480 eV, dipole correction) relaxed up to 6 Å on each side of the interface, and the same atoms of each slab alone, for up to three pairs of endings. The values are those of the pair with the highest work of separation less the cost of its two cuts, which is the potential's less what the bare slabs gain in DFT. Band edges are those of the unstrained bulk crystals in HSE06, plus any spin–orbit shift from r²SCAN in VASP, lined up by the atoms' potentials in each slab's middle, and followed to the interface along any field there.", "check_against_measurements": {"summary": "The barriers were compared with published measurements on 249 pairs, whatever face was measured and with a pair's two barriers related by its measured gap, and were 0.45 eV off for electrons and 0.53 for holes (root mean square), with the largest misses on wide gaps. Their differences between two substrates under one metal beat predicting none, though for electrons only narrowly without the gaps of over 5 eV, but those between two metals on one substrate didn't: they were 0.44 eV off against 0.38, though 70% of those measured at 0.2 eV or more had the right sign. The works were compared with those of 62 pairs, mostly from liquid drops on ceramics or glass and then raised by 28% (the median by which the solid metals' calculated surface energies exceed their liquids' measured surface tensions), and were 0.76 J/m² too high on average, most of all on nitrides, SiC and diamond, and their differences were worse than predicting none (1.04 against 0.54 J/m²). The dipole is unchecked. Where two metals' barriers were calculated to differ by 0.65 eV or more, the measured difference was typically a third of that, so a ranking of metals is the calculation's, and may not hold in real contacts. The 25 electron barriers that were calculated at 0.6 eV or less, with 1.5 eV or more for holes, were 0.5 eV too low on average. About a fifth of the library was added after this comparison: most of its magnets, ordered alloys and semimetals, every crystal of over 24 atoms, and those with Pr, Nd or a noble gas. Eleven electron barriers with those metals, seven of them Cr's, were then 0.77 eV off, or 0.43 without Cr on BN, which was 2.2 eV too low. Three more were stopped unfinished.", "properties": {"electron barrier": {"bar": "missed, with an error in a change of substrate of 0.63 eV, against a bar of 0.40 and 1.31 for predicting no change", "least_change_taken_as_resolved": "0.65 eV"}, "hole barrier": {"bar": "missed, with an error in a change of substrate of 0.80 eV, against a bar of 0.40 and 1.71 for predicting no change", "least_change_taken_as_resolved": "0.8 eV"}}, "failed": {"a barrier's change between two metals on one substrate": "an error of 0.44 eV, against a bar of 0.40 and 0.38 for predicting no change", "work of separation": "an error in a change of 1.04 J/m², against a bar of 0.45 and 0.54 for predicting no change"}}, "known_limit": "Against measurements of liquid metals on crystals with a gap, this method's works of separation did worse than predicting no change. They are those of ideal, clean faces, and can be many times the measured ones, above all on diamond, SiC and nitrides.", "warnings": ["Nothing tests how far the two crystals would react in time, or whether this interface could be grown. Other faces, endings or oxygen contents can give very different values."], "caution": "Some of these results are doubtful; see the notes after them.", "substrate": {"formula": "Cu3AsS4", "space_group": "Pmn2_1", "lattice_lengths_A": [7.335, 6.383, 6.107], "face": "(010)", "cells_in_the_ending": 1, "outer_planes_before_relaxing": "Cu₂S₂, CuAsS₂ at 1.1 Å", "on_the_relaxed_bare_face": "each element's outermost atom lies at a depth of 0.0 Å for S, 0.7 Å for Cu and 1.1 Å for As", "hse06_gap_eV": 0.97, "r2scan_rvv10_gap_without_spin_orbit_coupling_eV": 0.2, "spin_orbit_coupling_included": true, "bare_ionisation_energy_eV": 5.6, "bare_electron_affinity_eV": 4.63}, "film": {"formula": "ScSi", "space_group": "Cmcm", "lattice_lengths_A": [3.986, 9.885, 3.663], "face": "(010)", "cells_in_the_ending": 1, "outer_planes_before_relaxing": "Sc, Si at 0.6 Å, Si at 2.2 Å, Sc at 2.8 Å", "on_the_relaxed_bare_face": "each element's outermost atom lies at a depth of 0.0 Å for Sc and 0.4 Å for Si", "note": "The lattice lengths are the unstrained crystal's, and the bare levels the strained film's.", "bare_work_function_eV": 2.72}, "fit": "6 cells of ScSi(010) on 2 of Cu₃AsS₄(010), with [001] along [100], in 89.6 Å² and 200 atoms; the film is strained by +2.1% and +0.1% in the plane and −0.3% along its normal", "values": {"electron_barrier_eV": 0.5, "hole_barrier_eV": 0.47, "work_of_separation_J_per_m2": 2.28, "shortest_distance_across_A": 2.16, "interface_dipole_eV": -2.41}, "standard_errors": {"electron_barrier_eV": 0.2, "hole_barrier_eV": 0.2, "interface_dipole_eV": 0.2}, "definitions": {"electron_barrier_eV": "The substrate's conduction edge less the Fermi level.", "hole_barrier_eV": "The Fermi level less the substrate's valence edge.", "work_of_separation_J_per_m2": "The energy to part the interface into two relaxed slabs, with the film still strained.", "shortest_distance_across_A": "The shortest distance between an atom of the substrate and one of the film.", "interface_dipole_eV": "How far joining raises the film's levels against the substrate's, from where a common vacuum level puts them.", "standard_errors": "Rough allowances for tied endings, a field in a slab, charge in r²SCAN's bands or a semimetal's gap on the k-mesh. They aren't statistical, and leave out the method's own error."}, "search": ["the learned potential PET-MAD, with D3's dispersion, relaxed 32 placings, and has a work of separation of 2.60 J/m² for this one", "Cu₃AsS₄ ends, before relaxing and in one cell of its face, in Cu₂S₂, CuAsS₂ at 1.1 Å", "ScSi ends, before relaxing and in one cell of its face, in Sc, Si at 0.6 Å, Si at 2.2 Å, Sc at 2.8 Å"], "other_endings": [], "bonding": "shortest distance across 2.16 Å (Si–S, the film's atom first); contacts within 1.17 times their covalent radii and 0.7 Å of both atoms' shortest: Si–S 1.1 per nm² at 2.16 Å, Si–Cu 4.5 per nm² at 2.27–2.28 Å, Sc–S 14.5 per nm² at 2.44–3.01 Å, Sc–Cu 6.7 per nm² at 2.87–3.13 Å", "structure": {"cell_A": [[0.0, 7.335, 0.0], [-12.215, 0.0, 0.0], [0.0, 0.0, 51.84]], "symbols": "S S Cu Cu S As Cu S S Cu As S Cu Cu S S S S Cu Cu S As Cu S S Cu As S Cu Cu S S S S Cu Cu S As Cu S S Cu As S Cu Cu S S S S Cu Cu S As Cu S S Cu As S Cu Cu S S S S Cu Cu S As Cu S S Cu As S Cu Cu S S S S Cu Cu S As Cu S S Cu As S Cu Cu S S S S Cu Cu S As Cu S S Cu As S Cu Cu S S S S Cu Cu S As Cu S S Cu As S Cu Cu S S Sc Si Si Sc Sc Si Si Sc Sc Si Si Sc Sc Si Si Sc Sc Si Si Sc Sc Si Si Sc Sc Si Si Sc Sc Si Si Sc Sc Si Si Sc Sc Si Si Sc Sc Si Si Sc Sc Si Si Sc Sc Si Si Sc Sc Si Si Sc Sc Si Si Sc Sc Si Si Sc Sc Si Si Sc Sc Si Si Sc", "substrate_atoms": 128, "positions_from_the_learned_potential_A": [[-5.44, 1.86, 6.81], [-5.44, 5.47, 6.81], [-3.38, 1.77, 7.53], [-3.38, 5.55, 7.53], [-2.28, 3.66, 7.79], [-6.14, 3.66, 7.89], [-12.14, 7.33, 8.02], [-2.23, 7.33, 8.13], [-5.35, 3.67, 10.01], [-3.08, 3.67, 9.96], [-3.07, 7.33, 10.21], [-5.31, 7.33, 10.19], [-0.04, 1.87, 11.13], [-0.05, 5.47, 11.14], [-2.3, 1.86, 11.2], [-2.3, 5.47, 11.2], [-5.35, 1.84, 13.26], [-5.35, 5.5, 13.26], [-3.1, 1.82, 13.32], [-3.1, 5.51, 13.32], [-2.24, 3.67, 14.31], [-6.11, 3.67, 14.33], [-0.01, 0.0, 14.41], [-2.27, 0.0, 14.41], [-5.33, 3.67, 16.42], [-3.06, 3.67, 16.43], [-3.05, 0.0, 16.5], [-5.29, 0.0, 16.53], [-0.04, 1.85, 17.52], [-0.04, 5.49, 17.52], [-2.3, 1.83, 17.57], [-2.3, 5.51, 17.57], [-5.35, 1.84, 19.65], [-5.35, 5.5, 19.65], [-3.1, 1.82, 19.71], [-3.1, 5.51, 19.71], [-2.24, 3.67, 20.69], [-6.11, 3.67, 20.72], [-0.01, 0.0, 20.79], [-2.27, 0.0, 20.8], [-5.33, 3.67, 22.81], [-3.06, 3.67, 22.81], [-3.05, 0.0, 22.89], [-5.29, 0.0, 22.91], [-0.04, 1.85, 23.9], [-0.04, 5.49, 23.9], [-2.3, 1.83, 23.96], [-2.3, 5.51, 23.96], [-5.36, 1.94, 26.05], [-5.38, 5.42, 26.04], [-3.09, 1.92, 26.1], [-3.13, 5.35, 26.05], [-2.15, 3.73, 27.26], [-5.98, 3.68, 27.39], [-0.2, 7.33, 26.61], [-2.37, 7.3, 27.05], [-4.08, 4.48, 30.19], [-2.14, 4.95, 29.18], [-2.07, 0.96, 29.0], [-4.22, 0.82, 29.99], [-9.63, 2.56, 31.06], [-9.61, 6.28, 31.07], [-1.15, 2.65, 31.44], [-1.31, 6.72, 30.5], [-11.55, 1.86, 6.81], [-11.54, 5.47, 6.81], [-9.49, 1.77, 7.53], [-9.49, 5.55, 7.53], [-8.39, 3.66, 7.79], [-0.03, 3.66, 7.89], [-6.03, 7.33, 8.02], [-8.33, 7.33, 8.13], [-11.46, 3.67, 10.01], [-9.18, 3.67, 9.96], [-9.17, 7.33, 10.21], [-11.42, 7.33, 10.19], [-6.15, 1.87, 11.13], [-6.15, 5.47, 11.14], [-8.41, 1.86, 11.2], [-8.41, 5.47, 11.2], [-11.46, 1.84, 13.26], [-11.46, 5.5, 13.26], [-9.2, 1.82, 13.32], [-9.2, 5.51, 13.32], [-8.34, 3.67, 14.31], [-12.21, 3.67, 14.33], [-6.11, 0.0, 14.41], [-8.38, 0.0, 14.41], [-11.44, 3.67, 16.42], [-9.17, 3.67, 16.43], [-9.16, 0.0, 16.5], [-11.4, 0.0, 16.53], [-6.15, 1.85, 17.52], [-6.15, 5.49, 17.52], [-8.41, 1.83, 17.57], [-8.41, 5.51, 17.57], [-11.46, 1.84, 19.65], [-11.46, 5.5, 19.65], [-9.2, 1.82, 19.71], [-9.2, 5.51, 19.71], [-8.34, 3.67, 20.69], [-12.21, 3.67, 20.72], [-6.11, 0.0, 20.79], [-8.38, 0.0, 20.8], [-11.44, 3.67, 22.81], [-9.17, 3.67, 22.81], [-9.16, 0.0, 22.89], [-11.4, 0.0, 22.91], [-6.15, 1.85, 23.9], [-6.15, 5.49, 23.9], [-8.41, 1.83, 23.96], [-8.41, 5.51, 23.96], [-11.46, 1.9, 26.02], [-11.51, 5.39, 26.05], [-9.19, 1.89, 26.13], [-9.3, 5.19, 25.99], [-8.29, 3.66, 27.26], [-12.09, 3.64, 27.38], [-6.34, 0.03, 26.53], [-8.55, 7.14, 26.84], [-10.62, 4.45, 30.18], [-8.44, 4.34, 29.45], [-8.22, 0.75, 28.74], [-10.39, 0.76, 29.84], [-5.0, 2.63, 31.06], [-5.11, 6.3, 31.02], [-7.25, 2.7, 30.65], [-7.31, 6.3, 30.31], [-3.21, 6.19, 45.03], [-1.17, 0.69, 44.61], [-1.17, 6.19, 43.01], [-11.35, 0.69, 42.43], [-1.17, 6.19, 40.26], [-3.21, 0.69, 39.7], [-3.21, 6.19, 38.1], [-1.17, 0.69, 37.54], [-3.22, 6.19, 35.36], [-1.17, 0.59, 34.83], [-1.15, 6.13, 33.3], [-11.52, 0.66, 32.24], [-11.35, 6.19, 45.03], [-9.31, 0.69, 44.61], [-9.31, 6.19, 43.01], [-7.28, 0.69, 42.43], [-9.31, 6.19, 40.26], [-11.35, 0.69, 39.7], [-11.35, 6.19, 38.1], [-9.31, 0.69, 37.54], [-11.33, 6.19, 35.38], [-9.32, 0.7, 34.83], [-9.37, 6.24, 33.32], [-7.29, 0.74, 32.36], [-7.28, 6.19, 45.03], [-5.24, 0.69, 44.61], [-5.24, 6.19, 43.01], [-3.21, 0.69, 42.43], [-5.24, 6.19, 40.26], [-7.28, 0.69, 39.7], [-7.28, 6.19, 38.1], [-5.24, 0.69, 37.54], [-7.28, 6.21, 35.32], [-5.24, 0.69, 34.82], [-5.21, 6.24, 33.3], [-3.06, 0.64, 32.26], [-3.21, 2.53, 45.03], [-1.17, 4.36, 44.61], [-1.17, 2.53, 43.01], [-11.35, 4.36, 42.43], [-1.17, 2.52, 40.26], [-3.21, 4.36, 39.7], [-3.21, 2.52, 38.1], [-1.17, 4.36, 37.54], [-3.2, 2.51, 35.38], [-1.16, 4.4, 34.9], [-1.18, 2.51, 33.58], [-11.39, 4.32, 32.49], [-11.35, 2.53, 45.03], [-9.31, 4.36, 44.61], [-9.31, 2.53, 43.01], [-7.28, 4.36, 42.43], [-9.31, 2.52, 40.26], [-11.35, 4.36, 39.7], [-11.35, 2.52, 38.1], [-9.31, 4.36, 37.54], [-11.36, 2.5, 35.39], [-9.34, 4.36, 34.78], [-9.41, 2.49, 33.32], [-7.31, 4.4, 32.45], [-7.28, 2.53, 45.03], [-5.24, 4.36, 44.61], [-5.24, 2.53, 43.01], [-3.21, 4.36, 42.43], [-5.24, 2.52, 40.26], [-7.28, 4.36, 39.7], [-7.28, 2.52, 38.1], [-5.24, 4.36, 37.54], [-7.28, 2.53, 35.31], [-5.23, 4.37, 34.78], [-5.16, 2.51, 33.33], [-3.16, 4.35, 32.44]], "relaxed_positions_A": [[-5.44, 1.86, 6.81], [-5.44, 5.47, 6.81], [-3.38, 1.77, 7.53], [-3.38, 5.55, 7.53], [-2.28, 3.66, 7.79], [-6.14, 3.66, 7.89], [-12.14, 7.33, 8.02], [-2.23, 7.33, 8.13], [-5.35, 3.67, 10.01], [-3.08, 3.67, 9.96], [-3.07, 7.33, 10.21], [-5.31, 7.33, 10.19], [-0.04, 1.87, 11.13], [-0.05, 5.47, 11.14], [-2.3, 1.86, 11.2], [-2.3, 5.47, 11.2], [-5.35, 1.84, 13.26], [-5.35, 5.5, 13.26], [-3.1, 1.82, 13.32], [-3.1, 5.51, 13.32], [-2.24, 3.67, 14.31], [-6.11, 3.67, 14.33], [-0.01, 0.0, 14.41], [-2.27, 0.0, 14.41], [-5.33, 3.67, 16.42], [-3.06, 3.67, 16.43], [-3.05, 0.0, 16.5], [-5.29, 0.0, 16.53], [-0.04, 1.85, 17.52], [-0.04, 5.49, 17.52], [-2.3, 1.83, 17.57], [-2.3, 5.51, 17.57], [-5.35, 1.84, 19.65], [-5.35, 5.5, 19.65], [-3.1, 1.82, 19.71], [-3.1, 5.51, 19.71], [-2.24, 3.67, 20.69], [-6.11, 3.67, 20.72], [-0.01, 0.0, 20.79], [-2.27, 0.0, 20.8], [-5.33, 3.67, 22.81], [-3.06, 3.67, 22.81], [-3.05, 0.0, 22.89], [-5.29, 0.0, 22.91], [-0.04, 1.85, 23.9], [-0.04, 5.49, 23.9], [-2.3, 1.83, 23.96], [-2.3, 5.51, 23.96], [-5.34, 1.93, 26.04], [-5.37, 5.42, 26.04], [-3.07, 1.92, 26.13], [-3.12, 5.37, 26.05], [-2.15, 3.73, 27.25], [-5.95, 3.68, 27.38], [-0.17, 7.34, 26.64], [-2.35, 7.3, 27.07], [-4.12, 4.43, 30.18], [-2.16, 4.9, 29.22], [-2.14, 0.96, 29.03], [-4.27, 0.78, 30.0], [-9.6, 2.53, 31.05], [-9.56, 6.28, 31.07], [-1.16, 2.64, 31.43], [-1.39, 6.69, 30.53], [-11.55, 1.86, 6.81], [-11.54, 5.47, 6.81], [-9.49, 1.77, 7.53], [-9.49, 5.55, 7.53], [-8.39, 3.66, 7.79], [-0.03, 3.66, 7.89], [-6.03, 7.33, 8.02], [-8.33, 7.33, 8.13], [-11.46, 3.67, 10.01], [-9.18, 3.67, 9.96], [-9.17, 7.33, 10.21], [-11.42, 7.33, 10.19], [-6.15, 1.87, 11.13], [-6.15, 5.47, 11.14], [-8.41, 1.86, 11.2], [-8.41, 5.47, 11.2], [-11.46, 1.84, 13.26], [-11.46, 5.5, 13.26], [-9.2, 1.82, 13.32], [-9.2, 5.51, 13.32], [-8.34, 3.67, 14.31], [-12.21, 3.67, 14.33], [-6.11, 0.0, 14.41], [-8.38, 0.0, 14.41], [-11.44, 3.67, 16.42], [-9.17, 3.67, 16.43], [-9.16, 0.0, 16.5], [-11.4, 0.0, 16.53], [-6.15, 1.85, 17.52], [-6.15, 5.49, 17.52], [-8.41, 1.83, 17.57], [-8.41, 5.51, 17.57], [-11.46, 1.84, 19.65], [-11.46, 5.5, 19.65], [-9.2, 1.82, 19.71], [-9.2, 5.51, 19.71], [-8.34, 3.67, 20.69], [-12.21, 3.67, 20.72], [-6.11, 0.0, 20.79], [-8.38, 0.0, 20.8], [-11.44, 3.67, 22.81], [-9.17, 3.67, 22.81], [-9.16, 0.0, 22.89], [-11.4, 0.0, 22.91], [-6.15, 1.85, 23.9], [-6.15, 5.49, 23.9], [-8.41, 1.83, 23.96], [-8.41, 5.51, 23.96], [-11.43, 1.89, 26.01], [-11.54, 5.38, 26.06], [-9.13, 1.83, 26.26], [-9.34, 5.16, 25.96], [-8.28, 3.7, 27.24], [-12.09, 3.61, 27.39], [-6.32, 0.03, 26.59], [-8.5, 7.06, 26.83], [-10.6, 4.44, 30.19], [-8.42, 4.38, 29.46], [-8.4, 0.93, 28.6], [-10.47, 0.74, 29.86], [-5.04, 2.6, 31.08], [-5.1, 6.25, 31.04], [-7.27, 2.66, 30.6], [-7.3, 6.25, 30.37], [-3.2, 6.2, 45.08], [-1.16, 0.7, 44.66], [-1.16, 6.2, 43.06], [-11.34, 0.7, 42.48], [-1.16, 6.2, 40.31], [-3.2, 0.7, 39.75], [-3.2, 6.2, 38.15], [-1.16, 0.7, 37.59], [-3.21, 6.2, 35.4], [-1.15, 0.61, 34.87], [-1.14, 6.12, 33.33], [-11.52, 0.68, 32.24], [-11.34, 6.2, 45.08], [-9.3, 0.7, 44.66], [-9.3, 6.2, 43.06], [-7.27, 0.7, 42.48], [-9.3, 6.2, 40.31], [-11.34, 0.7, 39.75], [-11.34, 6.2, 38.15], [-9.3, 0.7, 37.59], [-11.32, 6.21, 35.43], [-9.31, 0.71, 34.87], [-9.39, 6.26, 33.33], [-7.3, 0.73, 32.3], [-7.27, 6.2, 45.08], [-5.23, 0.7, 44.66], [-5.23, 6.2, 43.06], [-3.19, 0.7, 42.48], [-5.23, 6.2, 40.31], [-7.27, 0.7, 39.75], [-7.27, 6.2, 38.15], [-5.23, 0.7, 37.59], [-7.27, 6.22, 35.35], [-5.23, 0.71, 34.87], [-5.19, 6.25, 33.32], [-3.08, 0.66, 32.29], [-3.2, 2.54, 45.08], [-1.16, 4.37, 44.66], [-1.16, 2.53, 43.06], [-11.34, 4.37, 42.48], [-1.16, 2.53, 40.31], [-3.2, 4.37, 39.75], [-3.2, 2.53, 38.15], [-1.16, 4.37, 37.59], [-3.21, 2.52, 35.41], [-1.15, 4.41, 34.96], [-1.19, 2.53, 33.59], [-11.39, 4.33, 32.49], [-11.34, 2.54, 45.08], [-9.3, 4.37, 44.66], [-9.3, 2.53, 43.06], [-7.27, 4.37, 42.48], [-9.3, 2.53, 40.31], [-11.34, 4.37, 39.75], [-11.34, 2.53, 38.15], [-9.3, 4.37, 37.59], [-11.34, 2.51, 35.41], [-9.32, 4.37, 34.81], [-9.41, 2.5, 33.32], [-7.3, 4.42, 32.38], [-7.27, 2.54, 45.08], [-5.23, 4.37, 44.66], [-5.23, 2.53, 43.06], [-3.19, 4.37, 42.48], [-5.23, 2.53, 40.31], [-7.27, 4.37, 39.75], [-7.27, 2.53, 38.15], [-5.23, 4.37, 37.59], [-7.27, 2.54, 35.35], [-5.22, 4.38, 34.83], [-5.17, 2.52, 33.34], [-3.13, 4.37, 32.42]], "largest_force_eV_per_A": 0.072}, "notes_on_the_results": {"warnings": ["The Fermi level has reached r²SCAN's own valence band, whose carriers hold it back, so the barriers are less sure. The edges are read just behind the relaxed atoms.", "The joined cell has rearranged, moving an atom of Cu in Cu₃AsS₄ by 2.9 Å, and another search could end elsewhere.", "The crystals have begun to react or mix, and the values include that. These atoms have lost at least half of their shortest bonds to their own crystal, and are bonded to the other: 1 S of Cu₃AsS₄ (from Cu to Si)."]}, "run_times": ["structure search with the learned potential PET-MAD and D3 (200 atoms): 447 s on 16 vCPUs (Intel Xeon).", "r²SCAN+rVV10 potentials and edges of a bulk crystal in our DFT code (16 atoms): 9 s on 16 vCPUs (AMD EPYC).", "HSE06 band edges of a bulk crystal in our DFT code (16 atoms): 26 s on 16 vCPUs (Intel Xeon).", "r²SCAN+rVV10 relaxation of a slab in our DFT code, 3 runs (72 to 200 atoms): 54 to 703 s each on 16 vCPUs (Intel Xeon).", "r²SCAN+rVV10 single point of a slab in our DFT code (200 atoms): 469 s on 60 vCPUs (Intel Xeon).", "r²SCAN+rVV10 single point of a slab in our DFT code, 2 runs (72 to 128 atoms): 43 to 311 s each on 16 vCPUs (Intel Xeon)."]}